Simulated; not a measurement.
{"property": "ideal shear strength", "host": "InAs", "host_structure": "zinc-blende", "load": "shear on (1 1 1) along [1 1 -2]", "hydrostatic_pressure_GPa": 4, "series": ["The ideal strength of zinc-blende InAs in shear on (1 1 1) along [1 1 -2], by pressure"], "definition": "The crystal's (1 1 1) planes, whose normal is z, are sheared evenly towards [1 1 -2], which is x, with its atoms and the other five stresses relaxed. The pressure, which is negative in tension, is applied first and kept. Strains are from that state, and stresses are beyond it. The ideal strength is the first peak of the true stress against the engineering strain, along a path that keeps the cell's periodicity and the symmetry that the load leaves. It is an upper bound for a crystal with no defects, and real ones usually fail far below it.", "method": "r²SCAN, PBEsol and RPBE each relaxed the crystal and followed its own path, in VASP 6.6.1 (a patched build), in a cell of 2 atoms with 4,096 k-points and Gaussian smearing of 0.1 eV. All values are from plane waves to 600 eV and the PAW datasets In_d_GW and As_d. Stresses were corrected for the basis's Pulay stress. An optimiser of ours relaxed whatever the load's symmetry leaves free, until what was left should change the stress by about 1% or 0.02 GPa, though a point, even the peak, can be some 6% high where the crystal is about to give way. The highest point was then nudged, within that symmetry, and relaxed again more tightly. A fall of under 2% or 0.03 GPa isn't counted as a peak. The peak is the highest calculated point, so its strain can be off by half a step, and its stress can be about 2% low. HSE06 is a single point at r²SCAN's peak, on 125 k-points. Its stress is the slope of its energy along that path, with r²SCAN's change to the finer mesh added, so it only estimates its own peak. The runs had no spin, and at the highest stress a start from parallel moments found no lower state. r²SCAN's path was tested near its highest stress, and further back if it was unstable there. The test took the phonons by finite displacements (Phonopy), at the 8 wavevectors of a supercell of 16 atoms with 108 k-points, and long waves in every direction from the elastic constants under that stress. It misses instabilities at other wavevectors, and any that has healed by that strain. Wavevectors are in the conventional cell's reciprocal vectors. Gaps are those on the k-mesh. There is no spin–orbit coupling, zero-point motion or temperature.", "known_errors": "Values of this sort haven't been checked against measurements. In a sample of cases, a finer k-mesh with less smearing moved most peaks by under 1%, but several metals' by up to 7%. Where a curve pauses, the mesh can also decide whether that pause counts as the first peak, and so change the value severalfold. Single points in a second code, our DFT code, on the same structures gave most peak stresses within 2%, and all over 1 GPa within 6%. Where PBEsol's peak was estimated in the same way as HSE06's, as a test, it missed that functional's own by 1% at the median, but by over 10% in a few cases.", "peak_stress_GPa": {"r2SCAN": 3.07, "PBEsol": 2.49, "RPBE": 2.73, "HSE06": 3.43}, "agreement": "The methods span 0.94 GPa, or 32% of their mean size.", "strain_at_the_peak_percent": {"r2SCAN": 31.5, "PBEsol": 24.5, "RPBE": 31.5}, "how_the_path_ends": {"r2SCAN, PBEsol and RPBE": "The stress passes through a smooth peak."}, "earlier_instability": "In r²SCAN no tested phonon or long wave is clearly unstable at a strain of 28.0%, where the stress is 99% of its highest.", "unstrained_crystal": {"space_group": "F-43m (216)", "conventional_cell_to_which_the_indices_refer": {"r2SCAN": {"a_ang": 5.988}, "PBEsol": {"a_ang": 5.963}, "RPBE": {"a_ang": 6.098}}, "structure_r2SCAN": {"cell_ang": [[-1.222, 2.117, 3.457], [-1.222, -2.117, 3.457], [2.445, 0.0, 3.457]], "atoms_ang": ["In 0.000 0.000 0.000", "As 0.000 0.000 2.593"]}}, "path_r2SCAN": {"columns": ["strain_percent", "stress_GPa", "enthalpy_meV_per_atom", "volume_change_percent", "strain_along_z_percent", "the_In–As_bond_that_stretches_most_ang", "gap_eV"], "rows": ["0.0 | 0.0 | 0.0 | 0.0 | 0.0 | 2.593 | 0.4", "1.4 | 0.31 | 0.4 | 0.0 | 0.0 | 2.595 | 0.35", "3.5 | 0.71 | 2.1 | 0.0 | 0.0 | 2.597 | 0.29", "7.0 | 1.32 | 8.2 | -0.1 | 0.0 | 2.601 | 0.2", "10.5 | 1.82 | 17.6 | -0.4 | 0.0 | 2.605 | 0.14", "14.0 | 2.21 | 29.8 | -0.6 | -0.1 | 2.609 | 0.14", "17.5 | 2.52 | 44.2 | -1.0 | -0.3 | 2.614 | 0.2", "21.0 | 2.75 | 60.3 | -1.5 | -0.5 | 2.619 | 0.2", "24.5 | 2.92 | 77.7 | -2.0 | -0.7 | 2.625 | 0.2", "28.0 | 3.04 | 96.0 | -2.7 | -1.1 | 2.631 | 0.02", "31.5 | 3.07 | 114.7 | -3.4 | -1.5 | 2.637 | 0.0", "35.0 | 3.01 | 133.4 | -4.3 | -1.9 | 2.644 | 0.0", "38.5 | 2.89 | 151.3 | -5.3 | -2.4 | 2.651 | 0.0"]}, "tests_of_stability_r2SCAN": {"columns": ["strain_percent", "lowest_phonon", "stiffness_of_the_softest_long_wave_GPa"], "rows": ["28.0 | 0.74 THz at q = (1, 0, 0) | 3.2"]}, "path_PBEsol_strain_percent_and_stress_GPa": "0.0 0.0; 1.4 0.27; 3.5 0.64; 7.0 1.21; 10.5 1.64; 14.0 1.98; 17.5 2.24; 21.0 2.4; 24.5 2.49; 28.0 2.47; 31.5 2.33", "path_RPBE_strain_percent_and_stress_GPa": "0.0 0.0; 1.4 0.26; 3.5 0.64; 7.0 1.19; 10.5 1.64; 14.0 2.01; 17.5 2.3; 21.0 2.5; 24.5 2.64; 28.0 2.72; 31.5 2.73; 35.0 2.65", "at_the_highest_stress_r2SCAN": {"space_group": "Cm (8)", "stresses_xx_yy_zz_yz_xz_xy_GPa_tension_positive": [0.01, 0.01, 0.01, 0.0, 3.07, 0.0], "bonds_in_the_cell_with_their_lengths_unstrained_and_here_ang": ["2 In–As: 2.59 to 2.64", "2 In–As: 2.59 to 2.59"], "structure": {"cell_ang": [[-0.048, 2.232, 3.405], [-0.048, -2.232, 3.405], [3.362, 0.0, 3.405]], "atoms_ang": ["In -0.038 0.000 0.036", "As 0.854 0.000 2.518"]}}, "gaps_there_on_HSE06's_mesh_eV": {"HSE06": 0.22, "r2SCAN": 0.14}, "run_times": ["r²SCAN relaxation of the crystal, in VASP, 2 runs (2 atoms): 167 to 173 s each on 16 vCPUs (AMD EPYC, Intel Xeon).", "r²SCAN relaxations along the path, in VASP, 4 runs (2 atoms): 316 to 1,742 s each on 16 vCPUs (AMD EPYC, Intel Xeon).", "r²SCAN single point at the peak, and a trial of moments, in VASP (2 atoms): 1,067 s on 16 vCPUs (AMD EPYC).", "HSE06 single point at the peak, in VASP (2 atoms): 695 s on 32 vCPUs (AMD EPYC).", "r²SCAN single point at the peak, in VASP (2 atoms): 17 s on 16 vCPUs (AMD EPYC).", "r²SCAN phonons and stiffness of the unstrained crystal, in VASP (32 atoms): 4,674 s on 32 vCPUs (AMD EPYC).", "r²SCAN phonons and stiffness of the strained crystal, in VASP (16 atoms): 5,982 s on 32 vCPUs (Intel Xeon).", "PBEsol relaxation of the crystal, in VASP (2 atoms): 51 s on 16 vCPUs (Intel Xeon).", "PBEsol relaxations along the path, in VASP (2 atoms): 1,186 s on 16 vCPUs (Intel Xeon).", "RPBE relaxation of the crystal, in VASP (2 atoms): 41 s on 16 vCPUs (Intel Xeon).", "RPBE relaxations along the path, in VASP (2 atoms): 1,321 s on 16 vCPUs (AMD EPYC)."]}